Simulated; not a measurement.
{"material": "Fd-3m Bi₂Sn₂O₇(110) on F-43m ZnTe(110)", "family": "junctions of semiconductors and insulators", "design": {"substrate": "ZnTe", "film": "Bi2Sn2O7", "fit": 1}, "method": "One abrupt interface between two stoichiometric slabs in vacuum, at 0 K, with the film strained to the substrate. Indices are on the axes of each space group's standard setting. Each crystal was relaxed beforehand in r²SCAN+rVV10 in VASP. The learned potential PET-MAD ranked its faces and endings, and with D3 chose the arrangement, and but for magnetic metals and some other magnets set the film's thinning and inner displacements and each slab's far face, which DFT holds as they are. r²SCAN+rVV10 in our DFT code (PAW, 480 eV, dipole correction) relaxed up to 6 Å on each side of the interface, and the same atoms of each slab alone, for up to three pairs of endings. The values are those of the pair with the highest work of separation less the cost of its two cuts, which is the potential's less what the bare slabs gain in DFT. Band edges are those of the unstrained bulk crystals in HSE06, plus any spin–orbit shift, lined up by the atoms' potentials in each slab's middle, and followed to the interface along any field there. The spin–orbit shifts of Bi₂Sn₂O₇ are HSE06's own, on that build. They're how far the whole zone's edges move, against the mean potential, when the coupling is turned on. The spin–orbit shifts of ZnTe are from r²SCAN in VASP.", "check_against_measurements": {"summary": "The valence offsets were compared with published measurements on 103 pairs, whatever face was measured, and the conduction offsets on 40, many of them derived from measured gaps. They were 0.91 and 0.93 eV off (root mean square). Half of the valence offsets were within 0.38 eV, but 19 missed by over 1 eV, and the worst by 3.9 eV. Sorted afterwards, those with a face that is said to be made neutral by a partly filled plane, or with a warning of a field, did no better than predicting no change, and those with a gap of over 6 eV were about 1.2 eV off. The work and the dipole are unchecked. About a fifth of the library was added after this comparison: most of its magnets, ordered alloys and semimetals, every crystal of over 24 atoms, and those with Pr, Nd or a noble gas.", "properties": {"valence offset": {"bar": "missed, with a mean error in a change of 0.92 eV, against a bar of 0.35 and 1.76 for predicting no change", "least_change_taken_as_resolved": "0.95 eV"}, "conduction offset": {"bar": "missed, with a mean error in a change of 0.70 eV, against a bar of 0.35 and 1.42 for predicting no change", "least_change_taken_as_resolved": "0.95 eV"}}}, "known_limit": "Our DFT code often warns that a k-mesh, which is shifted off Γ, lacks the crystal's symmetry. For 107 bulk crystals with that warning, the HSE06 gaps were within 0.1 eV of VASP's. Its effect on the slabs is untested.", "warnings": ["Nothing tests how far the two crystals would react in time, or whether this interface could be grown. Other faces, endings or oxygen contents can give very different values."], "caution": "Some of these results are doubtful; see the notes after them.", "substrate": {"formula": "ZnTe", "space_group": "F-43m", "lattice_lengths_A": [6.085, 6.085, 6.085], "face": "(110)", "cells_in_the_ending": 1, "outer_planes_before_relaxing": "ZnTe, ZnTe at 2.2 Å", "on_the_relaxed_bare_face": "each element's outermost atom lies at a depth of 0.0 Å for Te and 0.7 Å for Zn", "hse06_gap_eV": 2.03, "r2scan_rvv10_gap_without_spin_orbit_coupling_eV": 1.83, "spin_orbit_coupling_included": true, "bare_ionisation_energy_eV": 5.37, "bare_electron_affinity_eV": 3.34}, "film": {"formula": "Bi2Sn2O7", "space_group": "Fd-3m", "lattice_lengths_A": [10.61, 10.61, 10.61], "face": "(110)", "cells_in_the_ending": 1, "outer_planes_before_relaxing": "O₂, BiSn at 0.3 Å, O₂ at 0.7 Å, Bi₂Sn₂O₆ at 2.2 Å (the cut goes through a plane of O₄, and leaves it partly filled, with O₂)", "on_the_relaxed_bare_face": "each element's outermost atom lies at a depth of 0.0 Å for O, 0.3 Å for Bi and 0.6 Å for Sn", "note": "The lattice lengths are the unstrained crystal's, and the bare levels the strained film's.", "hse06_gap_eV": 3.37, "r2scan_rvv10_gap_without_spin_orbit_coupling_eV": 3.09, "spin_orbit_coupling_included": true, "bare_ionisation_energy_eV": 7.0, "bare_electron_affinity_eV": 3.63}, "fit": "1 cell of Bi₂Sn₂O₇(110) on 3 of ZnTe(110), with [1-10] along [1-1-2], in 78.6 Å² and 164 atoms; the film is strained by −0.7% and −0.7% in the plane and +1.7% along its normal", "values": {"valence_offset_eV": -1.9, "conduction_offset_eV": -0.56, "work_of_separation_J_per_m2": 0.45, "shortest_distance_across_A": 1.96, "interface_dipole_eV": -0.27, "alignment": "staggered (type II), with the lower conduction edge in Bi₂Sn₂O₇ and the higher valence edge in ZnTe"}, "standard_errors": {"valence_offset_eV": 0.06, "conduction_offset_eV": 0.06, "interface_dipole_eV": 0.06}, "definitions": {"valence_offset_eV": "The film's valence edge less the substrate's.", "conduction_offset_eV": "The film's conduction edge less the substrate's.", "work_of_separation_J_per_m2": "The energy to part the interface into two relaxed slabs, with the film still strained.", "shortest_distance_across_A": "The shortest distance between an atom of the substrate and one of the film.", "interface_dipole_eV": "How far joining raises the film's levels against the substrate's, from where a common vacuum level puts them.", "standard_errors": "Rough allowances for tied endings, a field in a slab, charge in r²SCAN's bands or a semimetal's gap on the k-mesh. They aren't statistical, and leave out the method's own error."}, "search": ["the learned potential PET-MAD, with D3's dispersion, relaxed 32 placings, and has a work of separation of 0.46 J/m² for this one", "ZnTe ends, before relaxing and in one cell of its face, in ZnTe, ZnTe at 2.2 Å", "Bi₂Sn₂O₇ ends, before relaxing and in one cell of its face, in O₂, BiSn at 0.3 Å, O₂ at 0.7 Å, Bi₂Sn₂O₆ at 2.2 Å (the cut goes through a plane of O₄, and leaves it partly filled, with O₂)"], "other_endings": [], "bonding": "shortest distance across 1.96 Å (O–Zn, the film's atom first); contacts within 1.17 times their covalent radii and 0.7 Å of both atoms' shortest: O–Zn 2.5 per nm² at 1.96–2.02 Å, Sn–Te 1.3 per nm² at 3.02 Å, Bi–Te 1.3 per nm² at 3.32 Å", "structure": {"cell_A": [[4.303, 6.085, 0.0], [-8.606, 6.085, 0.0], [0.0, 0.0, 53.76]], "symbols": "Zn Te Zn Te Zn Te Zn Te Zn Te Zn Te Zn Te Zn Te Zn Te Zn Te Zn Te Zn Te Zn Te Zn Te Zn Te Zn Te Zn Te Zn Te Zn Te Zn Te Zn Te Zn Te Zn Te Zn Te Zn Te Zn Te Zn Te O O Bi Sn O O Bi Bi Sn Sn O O O O O O O O O O Bi Bi Sn Sn O O O O Bi Bi Sn Sn O O O O O O O O O O Bi Bi Sn Sn O O O O Bi Bi Sn Sn O O O O O O O O O O Bi Bi Sn Sn O O O O Bi Bi Sn Sn O O O O O O O O O O Bi Bi Sn Sn O O O O Bi Bi Sn Sn O O O O O O O O Bi Sn O O", "substrate_atoms": 54, "positions_from_the_learned_potential_A": [[-4.31, 5.62, 8.05], [-2.15, 10.49, 7.32], [-2.15, 9.14, 9.59], [-4.31, 7.61, 9.69], [-4.3, 12.16, 11.84], [-2.15, 10.63, 11.79], [-2.15, 9.13, 13.96], [-4.3, 7.61, 13.96], [-4.3, 6.09, 16.11], [-2.15, 10.65, 16.11], [-2.15, 9.13, 18.26], [-4.3, 7.61, 18.26], [-4.34, 6.16, 20.53], [-2.13, 10.62, 20.46], [-2.18, 9.2, 22.75], [-4.3, 7.59, 22.78], [-4.25, 5.86, 24.91], [-2.19, 10.56, 25.03], [-4.31, 11.7, 8.05], [2.15, 4.4, 7.32], [2.15, 3.06, 9.59], [-0.0, 1.53, 9.69], [0.0, 6.07, 11.84], [2.15, 4.55, 11.79], [-6.45, 9.13, 13.96], [-0.0, 1.52, 13.96], [0.0, 0.0, 16.11], [2.15, 4.56, 16.11], [2.15, 3.04, 18.26], [-0.0, 1.52, 18.26], [-4.27, 12.13, 20.39], [2.17, 4.54, 20.43], [-6.39, 9.21, 22.72], [0.1, 1.5, 22.51], [-4.35, 11.75, 24.28], [2.02, 4.6, 24.88], [-0.01, 5.62, 8.05], [-2.15, 4.4, 7.32], [-2.15, 3.06, 9.59], [-0.0, 7.61, 9.69], [-4.3, 6.07, 11.84], [-2.15, 4.55, 11.79], [-2.15, 3.04, 13.96], [0.0, 7.61, 13.96], [-0.0, 6.09, 16.11], [-2.15, 4.56, 16.11], [-2.15, 3.04, 18.26], [-0.0, 7.61, 18.26], [0.01, 6.03, 20.36], [-2.17, 4.61, 20.32], [-2.08, 2.89, 22.29], [-0.03, 7.7, 22.34], [-0.11, 6.1, 24.32], [-2.13, 4.42, 24.33], [-3.23, 5.66, 46.44], [-1.14, 7.87, 46.35], [-3.38, 2.41, 46.08], [-1.3, 5.93, 45.89], [0.74, 6.25, 45.67], [-1.02, 3.93, 45.69], [-2.59, 9.23, 43.96], [-4.24, 5.82, 44.6], [1.83, 5.78, 44.05], [-0.29, 2.94, 44.11], [-4.01, 3.51, 44.4], [-4.35, 8.07, 44.02], [1.55, 3.8, 44.12], [-1.66, 1.51, 44.56], [-2.14, 6.18, 44.04], [-3.2, 11.26, 44.15], [0.54, 6.3, 42.57], [3.04, 5.46, 42.48], [0.59, 1.77, 42.66], [-1.18, 3.8, 42.5], [-5.7, 8.59, 42.25], [-3.74, 2.96, 42.07], [-1.44, 5.85, 42.16], [-7.86, 5.84, 42.27], [-3.36, 5.25, 41.79], [-5.96, 6.37, 41.8], [-3.29, 9.91, 41.88], [-1.55, 7.84, 41.82], [-0.4, 2.96, 40.45], [1.93, 5.85, 40.58], [-4.65, 5.82, 40.31], [-2.5, 8.86, 40.3], [1.82, 3.56, 40.38], [-2.53, 2.07, 40.38], [-5.03, 3.81, 40.38], [-4.26, 7.83, 40.39], [0.01, 0.15, 40.3], [-0.78, 5.28, 40.3], [-5.87, 6.24, 38.71], [-3.4, 5.43, 38.72], [-1.61, 7.83, 38.74], [-3.31, 9.89, 38.69], [-3.49, 2.56, 38.26], [-5.91, 9.01, 38.26], [-7.87, 5.84, 38.41], [-1.41, 5.81, 38.39], [3.11, 5.29, 38.0], [0.51, 6.4, 37.99], [-1.23, 3.8, 38.04], [0.59, 1.74, 37.99], [-2.56, 9.04, 36.64], [-4.52, 5.85, 36.77], [1.81, 5.82, 36.5], [-0.34, 2.78, 36.48], [-4.63, 3.56, 36.57], [-4.68, 8.15, 36.56], [1.43, 3.81, 36.57], [-2.11, 1.75, 36.58], [-2.14, 6.24, 36.49], [-7.23, 5.28, 36.49], [0.58, 6.24, 34.89], [3.05, 5.43, 34.91], [0.54, 1.74, 34.93], [-1.16, 3.81, 34.88], [-5.64, 8.65, 34.45], [-3.76, 2.92, 34.45], [-1.42, 5.84, 34.59], [-7.86, 5.81, 34.57], [-3.35, 5.29, 34.19], [-5.95, 6.4, 34.18], [-3.38, 9.88, 34.23], [-1.56, 7.83, 34.18], [-0.42, 2.98, 32.87], [1.99, 5.8, 32.94], [-4.64, 5.85, 32.67], [-2.52, 8.86, 32.69], [1.73, 3.55, 32.76], [-2.68, 2.09, 32.65], [-5.04, 3.83, 32.7], [-4.27, 7.85, 32.74], [-8.57, 6.12, 32.63], [-0.78, 5.23, 32.7], [-5.96, 6.37, 31.19], [-3.41, 5.42, 31.1], [-1.5, 7.78, 31.25], [-3.16, 9.81, 30.98], [0.49, 8.71, 30.82], [-5.94, 8.68, 30.58], [-7.84, 5.74, 30.71], [-1.43, 5.78, 30.83], [3.15, 5.16, 30.36], [0.55, 6.4, 30.49], [-1.21, 3.77, 30.52], [0.6, 1.64, 30.22], [-2.62, 9.22, 28.83], [-4.37, 5.89, 28.82], [1.77, 5.69, 29.06], [-0.42, 2.84, 28.94], [-0.22, 9.08, 28.48], [-4.61, 8.0, 28.98], [1.42, 3.71, 28.88], [-1.74, 1.38, 28.46], [-2.12, 6.25, 28.93], [-7.14, 5.23, 28.82], [0.5, 6.13, 27.61], [-1.34, 3.79, 27.46], [0.89, 8.2, 26.91], [-1.51, 5.74, 27.05], [-3.54, 6.04, 26.74], [-0.88, 7.2, 25.8]], "relaxed_positions_A": [[-4.31, 5.62, 8.05], [-2.15, 10.49, 7.32], [-2.15, 9.14, 9.59], [-4.31, 7.61, 9.69], [-4.3, 12.16, 11.84], [-2.15, 10.63, 11.79], [-2.15, 9.13, 13.96], [-4.3, 7.61, 13.96], [-4.3, 6.09, 16.11], [-2.15, 10.65, 16.11], [-2.15, 9.13, 18.26], [-4.3, 7.61, 18.26], [-4.33, 6.18, 20.53], [-2.13, 10.64, 20.46], [-2.17, 9.19, 22.7], [-4.29, 7.61, 22.8], [-4.15, 5.91, 24.92], [-2.17, 10.66, 24.94], [-4.31, 11.7, 8.05], [2.15, 4.4, 7.32], [2.15, 3.06, 9.59], [-0.0, 1.53, 9.69], [0.0, 6.07, 11.84], [2.15, 4.55, 11.79], [-6.45, 9.13, 13.96], [0.0, 1.52, 13.96], [0.0, 0.0, 16.11], [2.15, 4.56, 16.11], [2.15, 3.04, 18.26], [0.0, 1.52, 18.26], [-4.26, 12.14, 20.37], [2.18, 4.54, 20.46], [-6.37, 9.26, 22.75], [0.12, 1.53, 22.49], [-4.39, 11.83, 24.25], [2.04, 4.62, 24.95], [-0.01, 5.62, 8.05], [-2.15, 4.4, 7.32], [-2.15, 3.06, 9.59], [-0.0, 7.61, 9.69], [-4.3, 6.07, 11.84], [-2.15, 4.55, 11.79], [-2.15, 3.04, 13.96], [0.0, 7.61, 13.96], [0.0, 6.09, 16.11], [-2.15, 4.56, 16.11], [-2.15, 3.04, 18.26], [0.0, 7.61, 18.26], [0.03, 6.04, 20.35], [-2.17, 4.62, 20.33], [-2.08, 2.9, 22.26], [-0.02, 7.69, 22.37], [-0.12, 6.1, 24.36], [-2.1, 4.36, 24.4], [-3.28, 5.6, 46.47], [-1.19, 7.81, 46.38], [-3.43, 2.35, 46.12], [-1.36, 5.87, 45.92], [0.68, 6.19, 45.7], [-1.08, 3.87, 45.72], [-2.64, 9.17, 43.99], [-4.3, 5.76, 44.64], [1.77, 5.72, 44.08], [-0.35, 2.88, 44.14], [-4.07, 3.45, 44.43], [-4.4, 8.01, 44.05], [1.49, 3.73, 44.15], [-1.72, 1.45, 44.59], [-2.19, 6.11, 44.07], [-3.25, 11.19, 44.19], [0.48, 6.24, 42.6], [2.99, 5.4, 42.51], [0.54, 1.71, 42.69], [-1.24, 3.74, 42.53], [-5.75, 8.53, 42.28], [-3.8, 2.89, 42.1], [-1.5, 5.78, 42.19], [-7.92, 5.78, 42.3], [-3.42, 5.19, 41.83], [-6.02, 6.31, 41.83], [-3.34, 9.85, 41.91], [-1.61, 7.77, 41.85], [-0.46, 2.89, 40.49], [1.88, 5.79, 40.62], [-4.71, 5.76, 40.35], [-2.55, 8.8, 40.33], [1.76, 3.5, 40.41], [-2.58, 2.0, 40.41], [-5.09, 3.75, 40.41], [-4.32, 7.77, 40.42], [-0.05, 0.09, 40.33], [-0.83, 5.22, 40.33], [-5.93, 6.18, 38.74], [-3.46, 5.36, 38.75], [-1.66, 7.77, 38.78], [-3.37, 9.83, 38.73], [-3.55, 2.5, 38.29], [-5.97, 8.95, 38.29], [-7.93, 5.78, 38.44], [-1.46, 5.75, 38.42], [3.05, 5.22, 38.03], [0.45, 6.34, 38.03], [-1.28, 3.74, 38.07], [0.54, 1.68, 38.03], [-2.61, 8.98, 36.67], [-4.58, 5.79, 36.8], [1.75, 5.76, 36.53], [-0.4, 2.72, 36.52], [-4.69, 3.5, 36.6], [-4.74, 8.09, 36.59], [1.37, 3.75, 36.6], [-2.17, 1.69, 36.61], [-2.2, 6.18, 36.52], [-7.29, 5.22, 36.52], [0.52, 6.18, 34.93], [2.99, 5.36, 34.94], [0.49, 1.68, 34.96], [-1.22, 3.74, 34.91], [-5.7, 8.59, 34.48], [-3.82, 2.86, 34.48], [-1.48, 5.78, 34.63], [-7.92, 5.75, 34.61], [-3.4, 5.22, 34.22], [-6.0, 6.34, 34.21], [-3.44, 9.82, 34.26], [-1.62, 7.77, 34.21], [-0.45, 2.94, 32.8], [1.99, 5.77, 32.95], [-4.7, 5.78, 32.69], [-2.59, 8.81, 32.73], [1.74, 3.55, 32.77], [-2.76, 2.13, 32.62], [-5.1, 3.76, 32.73], [-4.32, 7.76, 32.83], [-8.64, 6.12, 32.67], [-0.82, 5.18, 32.74], [-5.94, 6.23, 31.17], [-3.41, 5.38, 31.15], [-1.54, 7.72, 31.34], [-3.51, 9.78, 31.25], [0.36, 8.68, 30.85], [-5.68, 8.84, 30.61], [-7.83, 5.65, 30.72], [-1.45, 5.74, 30.86], [3.11, 5.12, 30.36], [0.51, 6.38, 30.52], [-1.16, 3.72, 30.58], [0.58, 1.51, 30.22], [-2.66, 9.27, 27.91], [-4.34, 5.95, 28.9], [1.71, 5.66, 29.08], [-0.41, 2.75, 29.01], [-0.48, 9.06, 28.33], [-4.42, 8.07, 28.99], [1.42, 3.67, 28.92], [-1.83, 1.35, 28.53], [-2.12, 6.19, 28.96], [-7.12, 5.01, 28.85], [0.44, 6.08, 27.61], [-1.37, 3.72, 27.56], [0.82, 8.15, 26.91], [-1.54, 5.65, 27.07], [-3.55, 6.07, 26.78], [-0.95, 7.19, 25.85]], "largest_force_eV_per_A": 0.067}, "notes_on_the_results": {"warnings": ["The slab of Bi₂Sn₂O₇ carries a field, by which its levels are put 0.40 eV higher at the interface than in its middle. The values are less sure for that.", "Bi₂Sn₂O₇'s bare levels, and so the dipole, are those of its partly filled plane, and may be far from a real surface's. So may the line-up, where the crystals hardly bond.", "In the joined cell, through much of the slab of Bi₂Sn₂O₇, some distances between neighbours have changed by about 0.3 Å beyond any strain, so it may no longer have the structure that is named.", "The comparison with measurements had no search of the whole zone, and took every spin–orbit shift from r²SCAN, so it doesn't test how the edges of Bi₂Sn₂O₇ are found here."]}, "run_times": ["structure search with the learned potential PET-MAD and D3 (164 atoms): 509 s on 16 vCPUs (Intel Xeon).", "r²SCAN+rVV10 potentials and edges of a bulk crystal in our DFT code, 2 runs (2 to 22 atoms): 4 to 18 s each on 16 vCPUs (AMD EPYC).", "HSE06 band edges of a bulk crystal in our DFT code (2 atoms): 26 s on 16 vCPUs (Intel Xeon).", "HSE06 band edges of a bulk crystal in our DFT code (22 atoms): 12 s on 60 vCPUs (AMD EPYC).", "r²SCAN+rVV10 relaxation of a slab in our DFT code, 3 runs (54 to 164 atoms): 48 to 953 s each on 16 vCPUs (Intel Xeon).", "r²SCAN+rVV10 single point of a slab in our DFT code, 3 runs (54 to 164 atoms): 27 to 386 s each on 16 vCPUs (AMD EPYC, Intel Xeon).", "HSE06 band edges of ZnTe, at listed points and over the zone, in our DFT code (2 atoms): 11 s on 16 vCPUs (Intel Xeon).", "HSE06 band edges of Bi₂Sn₂O₇, at listed points and over the zone, in our DFT code (22 atoms): 24 s on 16 vCPUs (AMD EPYC).", "HSE06 band edges of Bi₂Sn₂O₇ over the zone, without and with spin–orbit coupling, each started from r²SCAN, in our DFT code (22 atoms): 488 s on 16 vCPUs (Intel Xeon)."]}